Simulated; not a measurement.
{"material": "R-3m KHoS₂(0001) on Pnma BaCl₂(001)", "family": "junctions of semiconductors and insulators", "design": {"substrate": "BaCl2", "film": "KHoS2", "fit": 1}, "method": "One abrupt interface between two stoichiometric slabs in vacuum, at 0 K, with the film strained to the substrate. Indices are on the axes of each space group's standard setting. Each crystal was relaxed beforehand in r²SCAN+rVV10 in VASP. The learned potential PET-MAD ranked its faces and endings, and with D3 chose the arrangement, and but for magnetic metals and some other magnets set the film's thinning and inner displacements and each slab's far face, which DFT holds as they are. r²SCAN+rVV10 in our DFT code (PAW, 480 eV, dipole correction) relaxed up to 6 Å on each side of the interface, and the same atoms of each slab alone, for up to three pairs of endings. The values are those of the pair with the highest work of separation less the cost of its two cuts, which is the potential's less what the bare slabs gain in DFT. Band edges are those of the unstrained bulk crystals in HSE06, plus any spin–orbit shift from r²SCAN in VASP, lined up by the atoms' potentials in each slab's middle, and followed to the interface along any field there.", "check_against_measurements": {"summary": "The valence offsets were compared with published measurements on 103 pairs, whatever face was measured, and the conduction offsets on 40, many of them derived from measured gaps. They were 0.91 and 0.93 eV off (root mean square). Half of the valence offsets were within 0.38 eV, but 19 missed by over 1 eV, and the worst by 3.9 eV. Sorted afterwards, those with a face that is said to be made neutral by a partly filled plane, or with a warning of a field, did no better than predicting no change, and those with a gap of over 6 eV were about 1.2 eV off. The work and the dipole are unchecked. About a fifth of the library was added after this comparison: most of its magnets, ordered alloys and semimetals, every crystal of over 24 atoms, and those with Pr, Nd or a noble gas.", "properties": {"valence offset": {"bar": "missed, with a mean error in a change of 0.92 eV, against a bar of 0.35 and 1.76 for predicting no change", "least_change_taken_as_resolved": "0.95 eV"}, "conduction offset": {"bar": "missed, with a mean error in a change of 0.70 eV, against a bar of 0.35 and 1.42 for predicting no change", "least_change_taken_as_resolved": "0.95 eV"}}}, "known_limit": "Where our DFT code holds a lanthanide's 4f shell in the core, it uses pslibrary's PAW files with an added f projector. That projector was set by agreement with VASP, so a repeat in VASP isn't wholly independent.", "warnings": ["The 4f electrons of Ho are held in the core, as for a trivalent atom, by pslibrary's PAW files with an added f projector that was set by agreement with VASP.", "Nothing tests how far the two crystals would react in time, or whether this interface could be grown. Other faces, endings or oxygen contents can give very different values."], "caution": "Some of these results are doubtful; see the notes after them.", "substrate": {"formula": "BaCl2", "space_group": "Pnma", "lattice_lengths_A": [7.823, 4.708, 9.422], "face": "(001)", "cells_in_the_ending": 1, "outer_planes_before_relaxing": "Cl, Ba at 0.5 Å, Cl at 1.0 Å, Cl at 2.3 Å", "on_the_relaxed_bare_face": "each element's outermost atom lies at a depth of 0.0 Å for Cl and 0.7 Å for Ba", "hse06_gap_eV": 6.25, "r2scan_rvv10_gap_without_spin_orbit_coupling_eV": 5.46, "spin_orbit_coupling_included": true, "bare_ionisation_energy_eV": 7.24, "bare_electron_affinity_eV": 0.99}, "film": {"formula": "KHoS2", "space_group": "R-3m", "lattice_lengths_A": [4.0, 4.0, 21.816], "face": "(0001)", "cells_in_the_ending": 2, "outer_planes_before_relaxing": "K, S₂ at 2.2 Å", "on_the_relaxed_bare_face": "each element's outermost atom lies at a depth of 0.0 Å for K, 1.8 Å for S and 3.3 Å for Ho", "note": "The lattice lengths are the unstrained crystal's, and the bare levels the strained film's.", "hse06_gap_eV": 3.18, "r2scan_rvv10_gap_without_spin_orbit_coupling_eV": 2.65, "spin_orbit_coupling_included": true, "bare_ionisation_energy_eV": 2.28, "bare_electron_affinity_eV": -0.9}, "fit": "8 cells of KHoS₂(0001) on 3 of BaCl₂(001), with [1-210] along [100], in 110.5 Å² and 168 atoms; the film is strained by +1.9% and −2.2% in the plane and +0.2% along its normal", "values": {"valence_offset_eV": 3.0, "conduction_offset_eV": -0.07, "work_of_separation_J_per_m2": 0.54, "shortest_distance_across_A": 2.84, "interface_dipole_eV": -1.96, "alignment": "between types I and II, as the two conduction edges are nearly level"}, "standard_errors": {}, "definitions": {"valence_offset_eV": "The film's valence edge less the substrate's.", "conduction_offset_eV": "The film's conduction edge less the substrate's.", "work_of_separation_J_per_m2": "The energy to part the interface into two relaxed slabs, with the film still strained.", "shortest_distance_across_A": "The shortest distance between an atom of the substrate and one of the film.", "interface_dipole_eV": "How far joining raises the film's levels against the substrate's, from where a common vacuum level puts them."}, "search": ["the learned potential PET-MAD, with D3's dispersion, relaxed 32 placings, and has a work of separation of 0.60 J/m² for this one", "BaCl₂ ends, before relaxing and in one cell of its face, in Cl, Ba at 0.5 Å, Cl at 1.0 Å, Cl at 2.3 Å", "KHoS₂(0001) is made neutral by a partly filled outer plane, and ends, before relaxing and in 2 cells of its face, in K, S₂ at 2.2 Å", "the potential has no spin, and was given Y in place of Ho"], "other_endings": [], "bonding": "shortest distance across 2.84 Å (K–Cl, the film's atom first); contacts within 1.17 times their covalent radii and 0.7 Å of both atoms' shortest: K–Cl 11.8 per nm² at 2.84–3.42 Å, S–Ba 2.7 per nm² at 3.14–3.74 Å, K–Ba 0.9 per nm² at 3.49 Å", "structure": {"cell_A": [[0.0, 7.823, 0.0], [-14.123, 0.0, 0.0], [0.0, 0.0, 53.76]], "symbols": "Cl Ba Cl Cl Ba Cl Cl Ba Cl Cl Ba Cl Cl Ba Cl Cl Ba Cl Cl Ba Cl Cl Ba Cl Cl Ba Cl Cl Ba Cl Cl Ba Cl Cl Ba Cl Cl Ba Cl Cl Ba Cl Cl Ba Cl Cl Ba Cl Cl Ba Cl Cl Ba Cl Cl Ba Cl Cl Ba Cl Cl Ba Cl Cl Ba Cl Cl Ba Cl Cl Ba Cl K S S Ho Ho S S K K S S Ho Ho S S K K S S Ho Ho S S K K S S Ho Ho S S K K S S Ho Ho S S K K S S Ho Ho S S K K S S Ho Ho S S K K S S Ho Ho S S K K S S Ho Ho S S K K S S Ho Ho S S K K S S Ho Ho S S K K S S Ho Ho S S K", "substrate_atoms": 72, "positions_from_the_learned_potential_A": [[-5.89, 7.71, 6.94], [-8.24, 5.92, 7.61], [-8.25, 2.83, 7.68], [-5.89, 4.97, 9.24], [-5.9, 1.92, 9.53], [-8.24, 7.59, 10.19], [-8.24, 3.67, 11.62], [-5.88, 5.86, 12.14], [-5.88, 1.12, 12.6], [-8.24, 6.7, 13.91], [-8.24, 1.96, 14.38], [-5.88, 4.14, 14.87], [-5.88, 0.23, 16.35], [-8.24, 5.88, 16.85], [-8.24, 2.79, 17.32], [-5.88, 5.04, 18.62], [-5.88, 1.95, 19.09], [-8.28, 7.58, 19.69], [-8.3, 3.55, 20.97], [-5.83, 5.92, 21.45], [-5.82, 1.11, 22.02], [-8.15, 6.68, 23.45], [-8.25, 1.84, 23.62], [-5.87, 3.94, 23.81], [-1.18, 7.71, 6.94], [-3.54, 5.92, 7.61], [-3.54, 2.83, 7.68], [-1.18, 4.97, 9.24], [-1.19, 1.92, 9.53], [-3.54, 7.59, 10.19], [-3.53, 3.67, 11.62], [-1.18, 5.86, 12.14], [-1.18, 1.12, 12.6], [-3.53, 6.7, 13.91], [-3.53, 1.96, 14.38], [-1.18, 4.14, 14.87], [-1.18, 0.23, 16.35], [-3.53, 5.88, 16.85], [-3.53, 2.79, 17.32], [-1.18, 5.04, 18.62], [-1.18, 1.95, 19.09], [-3.48, 7.6, 19.6], [-3.44, 3.62, 21.06], [-1.15, 5.91, 21.47], [-0.84, 1.18, 22.66], [-3.47, 7.0, 23.18], [-3.5, 2.11, 24.07], [-1.62, 4.39, 24.22], [-10.6, 7.71, 6.94], [-12.95, 5.92, 7.61], [-12.95, 2.83, 7.68], [-10.6, 4.97, 9.24], [-10.61, 1.92, 9.53], [-12.95, 7.59, 10.19], [-12.94, 3.67, 11.62], [-10.59, 5.86, 12.14], [-10.59, 1.12, 12.6], [-12.95, 6.7, 13.91], [-12.95, 1.96, 14.38], [-10.59, 4.14, 14.87], [-10.59, 0.23, 16.35], [-12.95, 5.88, 16.85], [-12.95, 2.79, 17.32], [-10.59, 5.04, 18.62], [-10.59, 1.95, 19.09], [-12.96, 7.58, 19.65], [-12.92, 3.62, 20.99], [-10.59, 5.87, 21.47], [-10.92, 0.98, 22.51], [-12.95, 6.05, 23.42], [-13.04, 2.99, 24.41], [-10.28, 4.07, 24.01], [-4.7, 6.2, 46.82], [-3.5, 4.26, 44.94], [-3.49, 0.35, 44.97], [-5.84, 0.37, 43.48], [-2.3, 6.2, 43.44], [-4.65, 6.23, 41.96], [-4.63, 2.29, 41.96], [-3.43, 0.35, 39.82], [-3.43, 4.26, 39.82], [-2.27, 6.22, 37.66], [-5.8, 0.35, 37.66], [-1.08, 4.26, 36.18], [-4.61, 6.22, 36.18], [-3.42, 0.35, 34.7], [-3.42, 4.26, 34.7], [-5.79, 0.35, 32.54], [-2.25, 6.22, 32.54], [-4.54, 6.2, 30.46], [-4.57, 2.26, 30.44], [-3.36, 4.19, 28.94], [-3.39, 0.34, 28.89], [-5.72, 0.31, 27.4], [-2.21, 6.16, 27.56], [-4.49, 5.97, 25.62], [-8.23, 4.24, 46.82], [-7.03, 2.3, 44.94], [-7.02, 6.21, 44.97], [-9.37, 6.24, 43.48], [-5.83, 4.25, 43.44], [-8.18, 4.27, 41.96], [-8.16, 0.34, 41.96], [-6.96, 6.22, 39.82], [-6.96, 2.3, 39.82], [-5.8, 4.26, 37.66], [-9.33, 6.22, 37.66], [-4.61, 2.3, 36.18], [-8.14, 4.26, 36.18], [-6.95, 6.22, 34.7], [-6.95, 2.31, 34.7], [-9.32, 6.22, 32.54], [-5.79, 4.26, 32.54], [-8.13, 4.22, 30.43], [-8.12, 0.37, 30.47], [-6.92, 2.25, 28.89], [-6.87, 6.22, 29.03], [-9.21, 6.29, 27.63], [-5.7, 4.22, 27.58], [-7.94, 4.67, 25.69], [-11.76, 2.28, 46.82], [-10.56, 0.35, 44.94], [-10.55, 4.26, 44.97], [-12.9, 4.28, 43.48], [-9.36, 2.29, 43.44], [-11.71, 2.32, 41.96], [-11.69, 6.2, 41.96], [-10.49, 4.26, 39.82], [-10.49, 0.35, 39.82], [-9.33, 2.3, 37.66], [-12.86, 4.26, 37.66], [-8.14, 0.35, 36.18], [-11.67, 2.3, 36.18], [-10.48, 4.26, 34.7], [-10.48, 0.35, 34.7], [-12.85, 4.26, 32.54], [-9.32, 2.3, 32.54], [-11.68, 2.34, 30.38], [-11.65, 6.23, 30.39], [-10.45, 0.42, 28.92], [-10.45, 4.25, 28.86], [-12.77, 4.32, 27.31], [-9.22, 2.29, 27.32], [-10.91, 6.88, 25.31], [-1.17, 0.33, 46.82], [-14.1, 6.22, 44.94], [-14.08, 2.3, 44.97], [-2.31, 2.32, 43.48], [-12.89, 0.33, 43.44], [-1.12, 0.36, 41.96], [-1.1, 4.25, 41.96], [-14.02, 2.3, 39.82], [-14.02, 6.22, 39.82], [-12.86, 0.35, 37.66], [-2.27, 2.3, 37.66], [-11.67, 6.22, 36.18], [-1.08, 0.35, 36.18], [-14.01, 2.31, 34.7], [-14.01, 6.22, 34.7], [-2.25, 2.3, 32.54], [-12.85, 0.35, 32.54], [-1.02, 0.39, 30.37], [-1.0, 4.24, 30.39], [-13.96, 6.22, 28.88], [-14.0, 2.33, 28.78], [-2.21, 2.23, 27.26], [-12.77, 0.41, 27.31], [-0.8, 7.25, 25.26]], "relaxed_positions_A": [[-5.89, 7.71, 6.94], [-8.24, 5.92, 7.61], [-8.25, 2.83, 7.68], [-5.89, 4.97, 9.24], [-5.9, 1.92, 9.53], [-8.24, 7.59, 10.19], [-8.24, 3.67, 11.62], [-5.88, 5.86, 12.14], [-5.88, 1.12, 12.6], [-8.24, 6.7, 13.91], [-8.24, 1.96, 14.38], [-5.88, 4.14, 14.87], [-5.88, 0.23, 16.35], [-8.24, 5.88, 16.85], [-8.24, 2.79, 17.32], [-5.88, 5.04, 18.62], [-5.88, 1.95, 19.09], [-8.28, 7.58, 19.64], [-8.29, 3.53, 20.96], [-5.84, 5.89, 21.46], [-5.85, 1.09, 22.02], [-8.17, 6.64, 23.4], [-8.25, 1.8, 23.7], [-5.85, 3.92, 23.79], [-1.18, 7.71, 6.94], [-3.54, 5.92, 7.61], [-3.54, 2.83, 7.68], [-1.18, 4.97, 9.24], [-1.19, 1.92, 9.53], [-3.54, 7.59, 10.19], [-3.53, 3.67, 11.62], [-1.18, 5.86, 12.14], [-1.18, 1.12, 12.6], [-3.53, 6.7, 13.91], [-3.53, 1.96, 14.38], [-1.18, 4.14, 14.87], [-1.18, 0.23, 16.35], [-3.53, 5.88, 16.85], [-3.53, 2.79, 17.32], [-1.18, 5.04, 18.62], [-1.18, 1.95, 19.09], [-3.48, 7.6, 19.56], [-3.45, 3.6, 21.01], [-1.16, 5.89, 21.47], [-0.85, 1.17, 22.64], [-3.47, 6.98, 23.14], [-3.51, 2.07, 24.14], [-1.63, 4.36, 24.19], [-10.6, 7.71, 6.94], [-12.95, 5.92, 7.61], [-12.95, 2.83, 7.68], [-10.6, 4.97, 9.24], [-10.61, 1.92, 9.53], [-12.95, 7.59, 10.19], [-12.94, 3.67, 11.62], [-10.59, 5.86, 12.14], [-10.59, 1.12, 12.6], [-12.95, 6.7, 13.91], [-12.95, 1.96, 14.38], [-10.59, 4.14, 14.87], [-10.59, 0.23, 16.35], [-12.95, 5.88, 16.85], [-12.95, 2.79, 17.32], [-10.59, 5.04, 18.62], [-10.59, 1.95, 19.09], [-12.96, 7.58, 19.61], [-12.92, 3.6, 20.92], [-10.58, 5.83, 21.48], [-10.89, 0.95, 22.47], [-12.95, 6.0, 23.38], [-13.06, 2.94, 24.5], [-10.3, 4.03, 23.99], [-4.69, 6.21, 46.78], [-3.5, 4.27, 44.9], [-3.49, 0.36, 44.93], [-5.83, 0.38, 43.43], [-2.29, 6.21, 43.4], [-4.64, 6.24, 41.92], [-4.62, 2.3, 41.91], [-3.42, 0.36, 39.78], [-3.42, 4.27, 39.78], [-2.26, 6.23, 37.61], [-5.79, 0.36, 37.61], [-1.07, 4.27, 36.14], [-4.6, 6.23, 36.14], [-3.41, 0.36, 34.66], [-3.41, 4.27, 34.66], [-5.78, 0.36, 32.49], [-2.25, 6.23, 32.49], [-4.53, 6.21, 30.39], [-4.56, 2.26, 30.36], [-3.36, 4.2, 28.91], [-3.38, 0.35, 28.84], [-5.71, 0.33, 27.35], [-2.2, 6.16, 27.52], [-4.47, 5.96, 25.6], [-8.22, 4.25, 46.78], [-7.03, 2.32, 44.9], [-7.02, 6.22, 44.93], [-9.37, 6.25, 43.43], [-5.82, 4.26, 43.4], [-8.17, 4.29, 41.92], [-8.15, 0.35, 41.91], [-6.96, 6.23, 39.78], [-6.96, 2.32, 39.78], [-5.79, 4.27, 37.61], [-9.32, 6.23, 37.61], [-4.6, 2.32, 36.14], [-8.13, 4.27, 36.14], [-6.95, 6.23, 34.66], [-6.95, 2.32, 34.66], [-9.31, 6.23, 32.49], [-5.78, 4.27, 32.49], [-8.12, 4.23, 30.35], [-8.11, 0.38, 30.39], [-6.92, 2.27, 28.85], [-6.87, 6.23, 28.98], [-9.2, 6.31, 27.58], [-5.7, 4.23, 27.55], [-7.94, 4.67, 25.66], [-11.75, 2.3, 46.78], [-10.56, 0.36, 44.9], [-10.55, 4.27, 44.93], [-12.9, 4.29, 43.43], [-9.35, 2.3, 43.4], [-11.7, 2.33, 41.92], [-11.69, 6.22, 41.91], [-10.49, 4.27, 39.78], [-10.49, 0.36, 39.78], [-9.32, 2.32, 37.61], [-12.85, 4.27, 37.61], [-8.13, 0.36, 36.14], [-11.66, 2.32, 36.14], [-10.48, 4.27, 34.66], [-10.48, 0.36, 34.66], [-12.84, 4.27, 32.49], [-9.31, 2.32, 32.49], [-11.67, 2.36, 30.3], [-11.65, 6.25, 30.31], [-10.44, 0.43, 28.88], [-10.44, 4.28, 28.82], [-12.76, 4.35, 27.29], [-9.22, 2.31, 27.28], [-10.94, 6.84, 25.3], [-1.16, 0.34, 46.78], [-14.09, 6.23, 44.9], [-14.08, 2.31, 44.93], [-2.3, 2.34, 43.43], [-12.88, 0.35, 43.4], [-1.11, 0.37, 41.92], [-1.09, 4.26, 41.91], [-14.02, 2.32, 39.78], [-14.02, 6.23, 39.78], [-12.85, 0.36, 37.61], [-2.26, 2.32, 37.61], [-11.66, 6.23, 36.14], [-1.07, 0.36, 36.14], [-14.01, 2.32, 34.66], [-14.01, 6.23, 34.66], [-2.25, 2.32, 32.49], [-12.84, 0.36, 32.49], [-1.01, 0.4, 30.3], [-1.0, 4.26, 30.32], [-13.96, 6.25, 28.85], [-13.99, 2.34, 28.76], [-2.2, 2.24, 27.24], [-12.77, 0.44, 27.26], [-0.79, 7.23, 25.23]], "largest_force_eV_per_A": 0.069}, "notes_on_the_results": {"warnings": ["KHoS₂'s bare levels, and so the dipole, are those of its partly filled plane, and may be far from a real surface's. So may the line-up, where the crystals hardly bond.", "The joined cell has rearranged, moving an atom of Ba in BaCl₂ by 1.2 Å and an atom of K in KHoS₂ by 3.4 Å, and another search could end elsewhere.", "Alone, the slab of KHoS₂ has rearranged, moving an atom of K by 3.9 Å. Its bare levels are that slab's, and the work is measured against it."]}, "run_times": ["structure search with the learned potential PET-MAD and D3 (168 atoms): 199 s on 16 vCPUs (AMD EPYC).", "r²SCAN+rVV10 potentials and edges of a bulk crystal in our DFT code, 2 runs (4 to 12 atoms): 4 to 6 s each on 16 vCPUs (AMD EPYC).", "HSE06 band edges of a bulk crystal in our DFT code (12 atoms): 7 s on 16 vCPUs (AMD EPYC).", "HSE06 band edges of a bulk crystal in our DFT code (4 atoms): 18 s on 16 vCPUs (AMD EPYC).", "r²SCAN+rVV10 relaxation of a slab in our DFT code, 3 runs (72 to 168 atoms): 37 to 832 s each on 16 vCPUs (Intel Xeon).", "r²SCAN+rVV10 single point of a slab in our DFT code, 3 runs (72 to 168 atoms): 50 to 436 s each on 16 vCPUs (Intel Xeon)."]}